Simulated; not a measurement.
{"series": "Defects on a site of Al in α-Al2O3, at the charge -1", "what_changes": "the guest", "about": "These values are gathered from the members' own records, and the series may have further members that aren't given here. A pair of members is compared in the methods that have both. The methods disagree on it if two put it in opposite orders, each by more than any stated margin, and it's otherwise too close to tell if one is within that margin. Signs are counted likewise. A percentage is null where the mean size is within the margin. Agreement between methods doesn't show that they're right.", "quantities": [{"quantity": "the relaxation volume with the Fermi level tied to the valence band's edge, in Å³", "methods_and_checks": ["Plane-wave PAW DFT, from supercells' stresses, with each method on its own lattice. Against measurements, and as a share of their mean size, HSE06 missed the volumes of 12 dopants in Si, Ge, GaAs and diamond by 20% on average, the pressure shifts of 16 levels in Si, Ge, GaAs and InP by 19%, and the traceless dipoles of 6 defects in Si and diamond by 26%, with every clear sign right. Most of those levels' shifts are largely the band's own. No other host was checked, and so no oxide or nitride."], "members": [{"member": "Ag on a site of Al", "HSE06": 11.8, "DD-r²SCAN": 11.5, "r²SCAN": 11.9}, {"member": "As on a site of Al", "HSE06": 12.8, "DD-r²SCAN": 12.7, "r²SCAN": 12.9}, {"member": "Au on a site of Al", "HSE06": 13.6, "DD-r²SCAN": 13.4, "r²SCAN": 13.8}, {"member": "Be on a site of Al", "HSE06": -0.3, "DD-r²SCAN": -0.2, "r²SCAN": -0.4}, {"member": "C on a site of Al", "HSE06": 1.7, "DD-r²SCAN": 1.5, "r²SCAN": 1.7}, {"member": "Ca on a site of Al", "HSE06": 12.7, "DD-r²SCAN": 12.5, "r²SCAN": 12.6}, {"member": "Cd on a site of Al", "HSE06": 12.4, "DD-r²SCAN": 12.1, "r²SCAN": 12.3, "HSEsol": 11.8}, {"member": "Co on a site of Al", "HSE06": 5.8, "DD-r²SCAN": 5.8, "r²SCAN": 5.5}, {"member": "Cr on a site of Al", "HSE06": 7.8, "DD-r²SCAN": 7.8, "r²SCAN": 7.6}, {"member": "Cu on a site of Al", "HSE06": 5.2, "DD-r²SCAN": 5.1, "r²SCAN": 5.1}, {"member": "Fe on a site of Al", "HSE06": 6.9, "DD-r²SCAN": 6.9, "r²SCAN": 6.6}, {"member": "Ge on a site of Al", "HSE06": 12.4, "DD-r²SCAN": 12.1, "r²SCAN": 12.4}, {"member": "Hf on a site of Al", "HSE06": 17.0, "DD-r²SCAN": 16.7, "r²SCAN": 16.9}, {"member": "Hg on a site of Al", "HSE06": 14.3, "DD-r²SCAN": 14.0, "r²SCAN": 14.4}, {"member": "Li on a site of Al", "HSE06": 4.0, "DD-r²SCAN": 4.0, "HSEsol": 3.6}, {"member": "Mg on a site of Al", "HSE06": 4.6, "DD-r²SCAN": 4.5, "r²SCAN": 4.5, "HSEsol": 4.4}, {"member": "Mn on a site of Al", "HSE06": 8.2, "DD-r²SCAN": 8.2, "r²SCAN": 8.0}, {"member": "Mo on a site of Al", "HSE06": 10.9, "DD-r²SCAN": 11.0, "r²SCAN": 11.0}, {"member": "Na on a site of Al", "HSE06": 9.5, "DD-r²SCAN": 9.1, "HSEsol": 9.0}, {"member": "Ni on a site of Al", "HSE06": 4.7, "DD-r²SCAN": 4.8, "r²SCAN": 4.5}, {"member": "Os on a site of Al", "HSE06": 8.9, "DD-r²SCAN": 9.1, "r²SCAN": 9.1}, {"member": "P on a site of Al", "HSE06": 10.3, "DD-r²SCAN": 10.4, "r²SCAN": 10.6}, {"member": "Pb on a site of Al", "HSE06": 19.3, "DD-r²SCAN": 18.9, "r²SCAN": 19.4}, {"member": "Pd on a site of Al", "HSE06": 10.7, "DD-r²SCAN": 10.7, "r²SCAN": 10.8}, {"member": "Pt on a site of Al", "HSE06": 12.5, "DD-r²SCAN": 12.4, "r²SCAN": 12.7}, {"member": "Re on a site of Al", "HSE06": 10.1, "DD-r²SCAN": 10.3, "r²SCAN": 10.2}, {"member": "Rh on a site of Al", "HSE06": 9.4, "DD-r²SCAN": 9.5, "r²SCAN": 9.6}, {"member": "Ru on a site of Al", "HSE06": 7.9, "DD-r²SCAN": 8.1, "r²SCAN": 8.1}, {"member": "Sb on a site of Al", "HSE06": 18.2, "DD-r²SCAN": 18.0, "r²SCAN": 18.4}, {"member": "Sc on a site of Al", "HSE06": 10.7, "DD-r²SCAN": 10.7, "r²SCAN": 10.5, "HSEsol": 10.2}, {"member": "Si on a site of Al", "HSE06": 9.3, "DD-r²SCAN": 9.0, "r²SCAN": 9.3}, {"member": "Sn on a site of Al", "HSE06": 16.9, "DD-r²SCAN": 16.5, "r²SCAN": 17.0}, {"member": "Tc on a site of Al", "HSE06": 9.4, "DD-r²SCAN": 9.7, "r²SCAN": 9.6}, {"member": "Zn on a site of Al", "HSE06": 5.8, "DD-r²SCAN": 5.6, "r²SCAN": 5.6, "HSEsol": 5.4}, {"member": "Zr on a site of Al", "HSE06": 14.5, "DD-r²SCAN": 14.5, "r²SCAN": 14.6}, {"member": "a vacancy of Al", "HSE06": 4.8, "DD-r²SCAN": 4.6, "r²SCAN": 3.4, "HSEsol": 4.3}, {"member": "vanadium on a site of Al", "HSE06": 7.2, "DD-r²SCAN": 7.4, "r²SCAN": 7.1}], "agreement": {"margin": 0.7, "all methods": {"on_each_member's_sign": {"agree": 36, "disagree": 0, "too_close_to_tell": 1}, "on_each_pair's_order": {"agree": 604, "disagree": 0, "too_close_to_tell": 62}}, "DD-r²SCAN against HSE06": {"on_each_member's_sign": {"agree": 36, "disagree": 0, "too_close_to_tell": 1}, "on_each_pair's_order": {"agree": 605, "disagree": 0, "too_close_to_tell": 61}, "mean_difference": -0.0811, "mean_absolute_difference_as_percent_of_the_mean_size": 1.7, "mean_absolute_difference_in_changes_between_members_as_percent_of_their_mean_size": 4.4}, "r²SCAN against HSE06": {"on_each_member's_sign": {"agree": 34, "disagree": 0, "too_close_to_tell": 1}, "on_each_pair's_order": {"agree": 545, "disagree": 0, "too_close_to_tell": 50}, "mean_difference": -0.0314, "mean_absolute_difference_as_percent_of_the_mean_size": 1.8, "mean_absolute_difference_in_changes_between_members_as_percent_of_their_mean_size": 5.0}, "HSEsol against HSE06": {"on_each_member's_sign": {"agree": 7, "disagree": 0}, "on_each_pair's_order": {"agree": 18, "disagree": 0, "too_close_to_tell": 3}, "mean_difference": -0.443, "mean_absolute_difference_as_percent_of_the_mean_size": 6.0, "mean_absolute_difference_in_changes_between_members_as_percent_of_their_mean_size": 3.6}}}]}